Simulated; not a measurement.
{"material": "Fddd TiGe₂(001) on Pm-3m CsAu(110)", "family": "metals on semiconductors and insulators", "design": {"substrate": "CsAu", "film": "TiGe2", "fit": 1}, "method": "One abrupt interface between two stoichiometric slabs in vacuum, at 0 K, with the film strained to the substrate. Indices are on the axes of each space group's standard setting. Each crystal was relaxed beforehand in r²SCAN+rVV10 in VASP. The learned potential PET-MAD ranked its faces and endings, and with D3 chose the arrangement, and but for magnetic metals and some other magnets set the film's thinning and inner displacements and each slab's far face, which DFT holds as they are. r²SCAN+rVV10 in our DFT code (PAW, 480 eV, dipole correction) relaxed up to 6 Å on each side of the interface, and the same atoms of each slab alone, for up to three pairs of endings. The values are those of the pair with the highest work of separation less the cost of its two cuts, which is the potential's less what the bare slabs gain in DFT. Band edges are those of the unstrained bulk crystals in HSE06, plus any spin–orbit shift from r²SCAN in VASP, lined up by the atoms' potentials in each slab's middle, and followed to the interface along any field there.", "check_against_measurements": {"summary": "The barriers were compared with published measurements on 249 pairs, whatever face was measured and with a pair's two barriers related by its measured gap, and were 0.45 eV off for electrons and 0.53 for holes (root mean square), with the largest misses on wide gaps. Their differences between two substrates under one metal beat predicting none, though for electrons only narrowly without the gaps of over 5 eV, but those between two metals on one substrate didn't: they were 0.44 eV off against 0.38, though 70% of those measured at 0.2 eV or more had the right sign. The works were compared with those of 62 pairs, mostly from liquid drops on ceramics or glass and then raised by 28% (the median by which the solid metals' calculated surface energies exceed their liquids' measured surface tensions), and were 0.76 J/m² too high on average, most of all on nitrides, SiC and diamond, and their differences were worse than predicting none (1.04 against 0.54 J/m²). The dipole is unchecked. Where two metals' barriers were calculated to differ by 0.65 eV or more, the measured difference was typically a third of that, so a ranking of metals is the calculation's, and may not hold in real contacts. The 25 electron barriers that were calculated at 0.6 eV or less, with 1.5 eV or more for holes, were 0.5 eV too low on average. About a fifth of the library was added after this comparison: most of its magnets, ordered alloys and semimetals, every crystal of over 24 atoms, and those with Pr, Nd or a noble gas. Eleven electron barriers with those metals, seven of them Cr's, were then 0.77 eV off, or 0.43 without Cr on BN, which was 2.2 eV too low. Three more were stopped unfinished.", "properties": {"electron barrier": {"bar": "missed, with an error in a change of substrate of 0.63 eV, against a bar of 0.40 and 1.31 for predicting no change", "least_change_taken_as_resolved": "0.65 eV"}, "hole barrier": {"bar": "missed, with an error in a change of substrate of 0.80 eV, against a bar of 0.40 and 1.71 for predicting no change", "least_change_taken_as_resolved": "0.8 eV"}}, "failed": {"a barrier's change between two metals on one substrate": "an error of 0.44 eV, against a bar of 0.40 and 0.38 for predicting no change", "work of separation": "an error in a change of 1.04 J/m², against a bar of 0.45 and 0.54 for predicting no change"}}, "known_limit": "Against measurements of liquid metals on crystals with a gap, this method's works of separation did worse than predicting no change. They are those of ideal, clean faces, and can be many times the measured ones, above all on diamond, SiC and nitrides.", "warnings": ["Nothing tests how far the two crystals would react in time, or whether this interface could be grown. Other faces, endings or oxygen contents can give very different values."], "caution": "Some of these results are doubtful; see the notes after them.", "substrate": {"formula": "CsAu", "space_group": "Pm-3m", "lattice_lengths_A": [4.21, 4.21, 4.21], "face": "(110)", "cells_in_the_ending": 1, "outer_planes_before_relaxing": "CsAu, CsAu at 3.0 Å", "on_the_relaxed_bare_face": "each element's outermost atom lies at a depth of 0.0 Å for Cs and 0.2 Å for Au", "hse06_gap_eV": 1.07, "r2scan_rvv10_gap_without_spin_orbit_coupling_eV": 1.21, "spin_orbit_coupling_included": true, "bare_ionisation_energy_eV": 3.42, "bare_electron_affinity_eV": 2.35}, "film": {"formula": "TiGe2", "space_group": "Fddd", "lattice_lengths_A": [5.016, 8.589, 8.74], "face": "(001)", "cells_in_the_ending": 1, "outer_planes_before_relaxing": "TiGe₂, TiGe₂ at 2.2 Å", "on_the_relaxed_bare_face": "each element's outermost atom lies at a depth of 0.0 Å for Ge and 0.5 Å for Ti", "note": "The lattice lengths are the unstrained crystal's, and the bare levels the strained film's.", "bare_work_function_eV": 4.23}, "fit": "5 cells of TiGe₂(001) on 4 of CsAu(110), with [3-10] along [001], in 100.3 Å² and 154 atoms; the film is strained by −2.7% and −4.4% in the plane and +2.4% along its normal", "values": {"electron_barrier_eV": -0.03, "hole_barrier_eV": 1.1, "work_of_separation_J_per_m2": 0.88, "shortest_distance_across_A": 2.69, "interface_dipole_eV": 1.9}, "standard_errors": {"electron_barrier_eV": 0.2, "hole_barrier_eV": 0.2, "interface_dipole_eV": 0.2}, "definitions": {"electron_barrier_eV": "The substrate's conduction edge less the Fermi level.", "hole_barrier_eV": "The Fermi level less the substrate's valence edge.", "work_of_separation_J_per_m2": "The energy to part the interface into two relaxed slabs, with the film still strained.", "shortest_distance_across_A": "The shortest distance between an atom of the substrate and one of the film.", "interface_dipole_eV": "How far joining raises the film's levels against the substrate's, from where a common vacuum level puts them.", "standard_errors": "Rough allowances for tied endings, a field in a slab, charge in r²SCAN's bands or a semimetal's gap on the k-mesh. They aren't statistical, and leave out the method's own error."}, "search": ["the learned potential PET-MAD, with D3's dispersion, relaxed 32 placings, and has a work of separation of 0.92 J/m² for this one", "CsAu ends, before relaxing and in one cell of its face, in CsAu, CsAu at 3.0 Å", "TiGe₂ ends, before relaxing and in one cell of its face, in TiGe₂, TiGe₂ at 2.2 Å"], "other_endings": [], "bonding": "shortest distance across 2.69 Å (Ti–Au, the film's atom first); contacts within 1.17 times their covalent radii and 0.7 Å of both atoms' shortest: Ti–Au 4.0 per nm² at 2.69–2.80 Å, Ge–Au 4.0 per nm² at 2.73–2.80 Å, Ge–Cs 6.0 per nm² at 3.38–3.61 Å, Ti–Cs 2.0 per nm² at 4.01–4.07 Å", "structure": {"cell_A": [[-8.42, 0.0, 0.0], [-4.21, -11.907, 0.0], [0.0, 0.0, 50.4]], "symbols": "Cs Au Cs Au Cs Au Cs Au Cs Au Cs Au Cs Au Cs Au Cs Au Cs Au Cs Au Cs Au Cs Au Cs Au Cs Au Cs Au Cs Au Cs Au Cs Au Cs Au Cs Au Cs Au Cs Au Cs Au Cs Au Cs Au Cs Au Cs Au Cs Au Cs Au Cs Au Cs Au Ti Ge Ge Ti Ge Ge Ti Ge Ge Ti Ge Ge Ti Ge Ge Ti Ge Ge Ti Ge Ge Ti Ge Ge Ti Ge Ge Ti Ge Ge Ti Ge Ge Ti Ge Ge Ti Ge Ge Ti Ge Ge Ti Ge Ge Ti Ge Ge Ti Ge Ge Ti Ge Ge Ti Ge Ge Ti Ge Ge Ti Ge Ge Ti Ge Ge Ti Ge Ge Ti Ge Ge Ti Ge Ge Ti Ge Ge Ti Ge Ge Ti Ge Ge Ti Ge Ge Ti Ge Ge", "substrate_atoms": 64, "positions_from_the_learned_potential_A": [[-8.42, -2.98, 7.69], [-6.32, -5.95, 7.87], [-8.42, -5.95, 10.75], [-6.32, -2.97, 10.65], [-8.42, -2.98, 13.67], [-6.31, -5.95, 13.67], [-8.42, -5.95, 16.64], [-6.31, -2.98, 16.64], [-8.42, -2.98, 19.62], [-6.31, -5.95, 19.62], [-8.42, -5.95, 22.6], [-6.31, -2.98, 22.6], [-8.41, -2.99, 25.63], [-6.32, -5.96, 25.44], [-8.4, -5.93, 28.28], [-6.25, -3.15, 29.31], [-4.21, -2.98, 7.69], [-2.11, -5.95, 7.87], [-4.21, -5.95, 10.75], [-2.11, -2.97, 10.65], [-4.21, -2.98, 13.67], [-2.1, -5.95, 13.67], [-4.21, -5.95, 16.64], [-2.1, -2.98, 16.64], [-4.21, -2.98, 19.62], [-2.1, -5.95, 19.62], [-4.21, -5.95, 22.6], [-2.1, -2.98, 22.6], [-4.2, -3.0, 25.68], [-10.51, -5.98, 25.43], [-4.17, -6.0, 28.25], [-2.11, -2.98, 28.96], [-8.42, -8.93, 7.69], [-6.32, -11.91, 7.87], [-8.42, -11.91, 10.75], [-6.32, -8.93, 10.65], [-8.42, -8.93, 13.67], [-2.1, 0.0, 13.67], [-4.21, 0.0, 16.64], [-6.31, -8.93, 16.64], [-8.42, -8.93, 19.62], [-2.1, 0.0, 19.62], [-4.21, 0.0, 22.6], [-6.31, -8.93, 22.6], [-8.43, -8.93, 25.68], [-2.11, -0.02, 25.46], [-4.2, -0.0, 28.34], [-6.31, -8.95, 28.99], [-4.21, -8.93, 7.69], [-10.53, -11.91, 7.87], [-4.21, -11.91, 10.75], [-10.53, -8.93, 10.65], [-4.21, -8.93, 13.67], [-6.31, 0.0, 13.67], [0.0, 0.0, 16.64], [-10.52, -8.93, 16.64], [-4.21, -8.93, 19.62], [-6.31, 0.0, 19.62], [0.0, 0.0, 22.6], [-10.52, -8.93, 22.6], [-4.22, -8.94, 25.63], [-6.31, -0.01, 25.5], [-0.01, -0.02, 28.34], [-10.46, -8.82, 29.28], [-2.05, -0.08, 42.55], [-3.46, -2.49, 42.71], [-4.84, -4.81, 42.7], [-2.05, -2.46, 40.42], [-4.82, -2.46, 40.44], [-3.48, -4.84, 40.44], [-4.15, -3.65, 38.22], [-5.56, -6.05, 38.23], [-2.74, -1.26, 38.22], [-4.14, -1.27, 36.04], [-2.75, -3.64, 36.02], [-5.56, -3.66, 35.99], [-2.05, -0.08, 33.9], [-3.46, -2.48, 33.79], [-4.81, -4.83, 33.76], [-6.26, -4.81, 31.63], [-4.76, -2.38, 31.49], [-3.41, -4.9, 31.53], [-6.26, -2.46, 42.55], [-7.67, -4.87, 42.71], [-9.05, -7.19, 42.7], [-6.26, -4.84, 40.42], [-9.03, -4.85, 40.44], [-7.69, -7.22, 40.44], [-8.36, -6.03, 38.22], [-9.77, -8.43, 38.23], [-6.95, -3.64, 38.22], [-8.36, -3.65, 36.03], [-6.95, -6.01, 36.01], [-9.77, -6.06, 36.01], [-6.25, -2.45, 33.76], [-7.68, -4.83, 33.78], [-9.03, -7.23, 33.77], [-10.47, -7.25, 31.62], [-9.05, -4.85, 31.57], [-7.67, -7.22, 31.54], [-2.05, -4.84, 42.55], [-3.46, -7.26, 42.71], [-4.84, -9.57, 42.7], [-10.47, -7.22, 40.42], [-4.82, -7.23, 40.44], [-3.48, -9.6, 40.44], [-4.15, -8.41, 38.22], [-5.56, -10.81, 38.23], [-2.74, -6.02, 38.22], [-4.15, -6.03, 36.02], [-11.16, -8.4, 36.0], [-5.55, -8.42, 36.01], [-2.05, -4.85, 33.84], [-3.49, -7.23, 33.76], [-4.84, -9.59, 33.78], [-6.26, -9.59, 31.58], [-4.89, -7.16, 31.53], [-3.53, -9.68, 31.48], [-6.26, -7.22, 42.55], [-7.67, -9.64, 42.71], [-4.84, -0.05, 42.7], [-6.26, -9.61, 40.42], [-9.03, -9.61, 40.44], [-3.48, -0.08, 40.44], [-8.36, -10.8, 38.22], [-5.56, -1.29, 38.23], [-6.95, -8.4, 38.22], [-8.36, -8.41, 36.03], [-6.96, -10.77, 36.04], [-9.78, -10.81, 36.0], [-6.26, -7.21, 33.83], [-7.66, -9.59, 33.79], [-4.8, -0.08, 33.81], [-6.26, -0.08, 31.74], [-8.99, -9.66, 31.51], [-3.38, -0.09, 31.61], [-10.47, -9.6, 42.55], [-7.67, -0.11, 42.71], [-9.05, -2.43, 42.7], [-6.26, -0.08, 40.42], [-0.61, -0.08, 40.44], [-7.69, -2.46, 40.44], [-8.36, -1.27, 38.22], [-1.35, -3.67, 38.23], [-11.16, -10.78, 38.22], [-4.16, -10.8, 36.04], [-6.94, -1.27, 36.01], [-1.34, -1.3, 36.03], [-10.47, -9.61, 33.77], [-7.7, -0.07, 33.82], [-9.06, -2.47, 33.79], [-2.05, -2.47, 31.57], [-0.69, -0.07, 31.63], [-7.75, -2.42, 31.49]], "relaxed_positions_A": [[-8.42, -2.98, 7.69], [-6.32, -5.95, 7.87], [-8.42, -5.95, 10.75], [-6.32, -2.97, 10.65], [-8.42, -2.98, 13.67], [-6.31, -5.95, 13.67], [-8.42, -5.95, 16.64], [-6.31, -2.98, 16.64], [-8.42, -2.98, 19.62], [-6.31, -5.95, 19.62], [-8.42, -5.95, 22.6], [-6.31, -2.98, 22.6], [-8.41, -2.99, 25.63], [-6.33, -5.98, 25.42], [-8.41, -5.94, 28.3], [-6.24, -3.19, 29.32], [-4.21, -2.98, 7.69], [-2.11, -5.95, 7.87], [-4.21, -5.95, 10.75], [-2.11, -2.97, 10.65], [-4.21, -2.98, 13.67], [-2.1, -5.95, 13.67], [-4.21, -5.95, 16.64], [-2.1, -2.98, 16.64], [-4.21, -2.98, 19.62], [-2.1, -5.95, 19.62], [-4.21, -5.95, 22.6], [-2.1, -2.98, 22.6], [-4.21, -3.0, 25.66], [-10.51, -5.96, 25.41], [-4.19, -6.0, 28.25], [-2.14, -2.97, 28.94], [-8.42, -8.93, 7.69], [-6.32, -11.91, 7.87], [-8.42, -11.91, 10.75], [-6.32, -8.93, 10.65], [-8.42, -8.93, 13.67], [-2.1, 0.0, 13.67], [-4.21, 0.0, 16.64], [-6.31, -8.93, 16.64], [-8.42, -8.93, 19.62], [-2.1, 0.0, 19.62], [-4.21, 0.0, 22.6], [-6.31, -8.93, 22.6], [-8.42, -8.93, 25.66], [-2.11, -0.02, 25.47], [-4.22, 0.0, 28.36], [-6.3, -8.97, 28.97], [-4.21, -8.93, 7.69], [-10.53, -11.91, 7.87], [-4.21, -11.91, 10.75], [-10.53, -8.93, 10.65], [-4.21, -8.93, 13.67], [-6.31, 0.0, 13.67], [0.0, 0.0, 16.64], [-10.52, -8.93, 16.64], [-4.21, -8.93, 19.62], [-6.31, 0.0, 19.62], [0.0, 0.0, 22.6], [-10.52, -8.93, 22.6], [-4.21, -8.95, 25.63], [-6.31, -0.01, 25.47], [0.02, -0.04, 28.35], [-10.48, -8.78, 29.3], [-2.05, -0.07, 42.6], [-3.46, -2.48, 42.76], [-4.84, -4.8, 42.75], [-2.05, -2.45, 40.47], [-4.82, -2.45, 40.49], [-3.48, -4.83, 40.49], [-4.15, -3.64, 38.27], [-5.56, -6.04, 38.28], [-2.75, -1.25, 38.28], [-4.14, -1.26, 36.08], [-2.74, -3.63, 36.07], [-5.57, -3.66, 36.03], [-2.05, -0.07, 33.95], [-3.48, -2.47, 33.82], [-4.79, -4.83, 33.75], [-6.27, -4.79, 31.61], [-4.8, -2.38, 31.48], [-3.28, -4.9, 31.49], [-6.26, -2.45, 42.6], [-7.67, -4.86, 42.76], [-9.05, -7.18, 42.75], [-6.26, -4.83, 40.47], [-9.03, -4.84, 40.49], [-7.69, -7.21, 40.49], [-8.36, -6.02, 38.27], [-9.77, -8.42, 38.28], [-6.96, -3.63, 38.28], [-8.37, -3.65, 36.07], [-6.94, -6.0, 36.07], [-9.78, -6.05, 36.07], [-6.25, -2.44, 33.79], [-7.69, -4.83, 33.81], [-9.03, -7.21, 33.81], [-10.45, -7.25, 31.61], [-9.08, -4.79, 31.6], [-7.63, -7.25, 31.57], [-2.05, -4.83, 42.6], [-3.46, -7.24, 42.76], [-4.84, -9.56, 42.75], [-10.47, -7.21, 40.47], [-4.82, -7.22, 40.49], [-3.48, -9.59, 40.49], [-4.15, -8.4, 38.27], [-5.56, -10.8, 38.28], [-2.75, -6.01, 38.28], [-4.15, -6.02, 36.05], [-11.16, -8.38, 36.04], [-5.56, -8.42, 36.07], [-2.04, -4.83, 33.88], [-3.51, -7.22, 33.76], [-4.83, -9.57, 33.81], [-6.27, -9.6, 31.58], [-5.0, -7.13, 31.51], [-3.49, -9.67, 31.48], [-6.26, -7.21, 42.6], [-7.67, -9.63, 42.76], [-4.84, -0.04, 42.75], [-6.26, -9.59, 40.47], [-9.03, -9.6, 40.49], [-3.48, -0.06, 40.49], [-8.36, -10.79, 38.27], [-5.56, -1.28, 38.28], [-6.96, -8.39, 38.28], [-8.36, -8.4, 36.06], [-6.96, -10.77, 36.1], [-9.79, -10.8, 36.06], [-6.26, -7.21, 33.87], [-7.68, -9.59, 33.82], [-4.79, -0.08, 33.87], [-6.26, -0.07, 31.82], [-9.04, -9.67, 31.52], [-3.37, -0.1, 31.64], [-10.47, -9.59, 42.6], [-7.67, -0.1, 42.76], [-9.05, -2.42, 42.75], [-6.26, -0.07, 40.47], [-0.61, -0.07, 40.49], [-7.69, -2.45, 40.49], [-8.36, -1.26, 38.27], [-1.35, -3.66, 38.28], [-11.16, -10.77, 38.28], [-4.16, -10.78, 36.08], [-6.94, -1.25, 36.06], [-1.35, -1.28, 36.09], [-10.48, -9.61, 33.8], [-7.72, -0.06, 33.87], [-9.04, -2.45, 33.82], [-2.04, -2.44, 31.58], [-0.72, -0.03, 31.66], [-7.71, -2.37, 31.52]], "largest_force_eV_per_A": 0.063}, "notes_on_the_results": {"warnings": ["The Fermi level has reached r²SCAN's own conduction band, whose carriers hold it back, so the barriers are less sure. The edges are read just behind the relaxed atoms.", "A negative barrier's size isn't reliable, since the edges were corrected after the charge had settled, and the k-mesh misses the band's extremum. It means that there is little or no barrier, and that the other is about the gap."]}, "run_times": ["structure search with the learned potential PET-MAD and D3 (154 atoms): 418 s on 16 vCPUs (AMD EPYC).", "r²SCAN+rVV10 potentials and edges of a bulk crystal in our DFT code (2 atoms): 4 s on 16 vCPUs (AMD EPYC).", "HSE06 band edges of a bulk crystal in our DFT code (2 atoms): 5 s on 16 vCPUs (AMD EPYC).", "r²SCAN+rVV10 relaxation of a slab in our DFT code, 3 runs (64 to 154 atoms): 28 to 771 s each on 16 vCPUs (AMD EPYC).", "r²SCAN+rVV10 single point of a slab in our DFT code (154 atoms): 637 s on 60 vCPUs (Intel Xeon).", "r²SCAN+rVV10 single point of a slab in our DFT code, 2 runs (64 to 90 atoms): 62 to 110 s each on 16 vCPUs (AMD EPYC)."]}